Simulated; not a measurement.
{"series": "Paramagnetic pairs with Ga on a site of Zr in monoclinic ZrO₂, at the charge 0", "what_changes": "its partner (a small v is a vacancy)", "about": "These values are gathered from the members' own records, and the series may have further members that aren't given here. A pair of members is compared in the methods that have both. The methods disagree on it if two put it in opposite orders, each by more than any stated margin, and it's otherwise too close to tell if one is within that margin. Signs are counted likewise. A percentage is null where the mean size is within the margin. Agreement between methods doesn't show that they're right.", "quantities": [{"quantity": "the principal hyperfine coupling of ¹⁷O, for the shell and along the axis where it's largest in HSE06, in MHz", "methods_and_checks": ["These are calculated by DFT in VASP, in HSE06, a dielectric-dependent PBE0, r²SCAN and PBEsol, all at HSE06's static structure, with no spin–orbit coupling. Even in the hybrids, a small isotropic part can be off by tens of per cent or more for that reason, as each record's tests on radicals show. Each cell has one k-point. For the same spin density a coupling goes as 1/S. Against measured couplings, HSE06's median error in size was 7% for nuclei other than transition-metal guests' own, which passed our check, and 39% for those, which missed it: d³ and d⁵ ions were too small, and the d⁷ and d⁸ ions of Co, Ni and Cu too large."], "members": [{"member": "C_O, S = 1/2", "note": "on site 2 of O's 2 kinds (3 Zr at a mean 2.09 Å in the crystal); a small coupling of Zr is rough; never the lowest charge", "HSE06": -39.8, "DD-PBE0": -38.9, "r²SCAN": -48.8, "PBEsol": -32.8}, {"member": "Ge_Zr, S = 1/2", "note": "a small coupling of Zr is rough; perhaps not the lowest state", "HSE06": -263.0, "DD-PBE0": -253.0, "r²SCAN": -275.0, "PBEsol": -202.0}, {"member": "Hf_Zr, S = 1/2", "note": "a small coupling of Zr is rough; perhaps not the lowest state", "HSE06": -307.0, "DD-PBE0": -299.0, "r²SCAN": -333.0, "PBEsol": -203.0}, {"member": "Si_Zr, S = 1/2", "note": "a small coupling of Zr is rough; perhaps not the lowest state", "HSE06": -268.0, "DD-PBE0": -259.0, "r²SCAN": -282.0, "PBEsol": -210.0}, {"member": "Ti_Zr, S = 1/2", "note": "a small coupling of Zr is rough; the PAW file's error in its metal's a is large; perhaps not the lowest state", "HSE06": -296.0, "DD-PBE0": -288.0, "r²SCAN": -326.0, "PBEsol": -220.0}, {"member": "v_O, S = 1/2", "note": "on site 2 of O's 2 kinds (3 Zr at a mean 2.09 Å in the crystal); a small coupling of Zr is rough; the PAW file's error in its metal's a is large; never the lowest charge", "HSE06": -27.9, "DD-PBE0": -28.2, "r²SCAN": -31.2, "PBEsol": -28.8}], "agreement": {"margin": 1.0, "all methods": {"on_each_member's_sign": {"agree": 6, "disagree": 0}, "on_each_pair's_order": {"agree": 12, "disagree": 2, "too_close_to_tell": 1}}, "DD-PBE0 against HSE06": {"on_each_member's_sign": {"agree": 6, "disagree": 0}, "on_each_pair's_order": {"agree": 15, "disagree": 0}, "mean_difference": 5.93, "mean_absolute_difference_as_percent_of_the_mean_size": 3.0, "mean_absolute_difference_in_changes_between_members_as_percent_of_their_mean_size": 3.5}, "r²SCAN against HSE06": {"on_each_member's_sign": {"agree": 6, "disagree": 0}, "on_each_pair's_order": {"agree": 15, "disagree": 0}, "mean_difference": -15.7, "mean_absolute_difference_as_percent_of_the_mean_size": 7.8, "mean_absolute_difference_in_changes_between_members_as_percent_of_their_mean_size": 8.6}, "PBEsol against HSE06": {"on_each_member's_sign": {"agree": 6, "disagree": 0}, "on_each_pair's_order": {"agree": 12, "disagree": 2, "too_close_to_tell": 1}, "mean_difference": 50.9, "mean_absolute_difference_as_percent_of_the_mean_size": 25.5, "mean_absolute_difference_in_changes_between_members_as_percent_of_their_mean_size": 33.9}}}, {"quantity": "the principal hyperfine coupling of ⁹¹Zr, for the shell and along the axis where it's largest in HSE06, in MHz", "methods_and_checks": ["These are calculated by DFT in VASP, in HSE06, a dielectric-dependent PBE0, r²SCAN and PBEsol, all at HSE06's static structure, with no spin–orbit coupling. Even in the hybrids, a small isotropic part can be off by tens of per cent or more for that reason, as each record's tests on radicals show. Each cell has one k-point. For the same spin density a coupling goes as 1/S. Against measured couplings, HSE06's median error in size was 7% for nuclei other than transition-metal guests' own, which passed our check, and 39% for those, which missed it: d³ and d⁵ ions were too small, and the d⁷ and d⁸ ions of Co, Ni and Cu too large."], "members": [{"member": "C_O, S = 1/2", "note": "on site 2 of O's 2 kinds (3 Zr at a mean 2.09 Å in the crystal); a small coupling of Zr is rough; never the lowest charge", "HSE06": 14.8, "DD-PBE0": 15.3, "r²SCAN": 15.9, "PBEsol": 14.4}, {"member": "Ge_Zr, S = 1/2", "note": "a small coupling of Zr is rough; perhaps not the lowest state", "HSE06": -10.1, "DD-PBE0": -10.4, "r²SCAN": -9.7, "PBEsol": -10.6}, {"member": "Hf_Zr, S = 1/2", "note": "a small coupling of Zr is rough; perhaps not the lowest state", "HSE06": 11.0, "DD-PBE0": 10.4, "r²SCAN": 10.5, "PBEsol": 7.83}, {"member": "Si_Zr, S = 1/2", "note": "a small coupling of Zr is rough; perhaps not the lowest state", "HSE06": 12.8, "DD-PBE0": 12.5, "r²SCAN": 11.6, "PBEsol": 9.71}, {"member": "Ti_Zr, S = 1/2", "note": "a small coupling of Zr is rough; the PAW file's error in its metal's a is large; perhaps not the lowest state", "HSE06": 12.3, "DD-PBE0": 11.2, "r²SCAN": 11.6, "PBEsol": 8.48}, {"member": "v_O, S = 1/2", "note": "on site 2 of O's 2 kinds (3 Zr at a mean 2.09 Å in the crystal); a small coupling of Zr is rough; the PAW file's error in its metal's a is large; never the lowest charge", "HSE06": -102.0, "DD-PBE0": -100.0, "r²SCAN": -99.0, "PBEsol": -98.0}], "agreement": {"margin": 1.0, "all methods": {"on_each_member's_sign": {"agree": 6, "disagree": 0}, "on_each_pair's_order": {"agree": 13, "disagree": 0, "too_close_to_tell": 2}}, "DD-PBE0 against HSE06": {"on_each_member's_sign": {"agree": 6, "disagree": 0}, "on_each_pair's_order": {"agree": 13, "disagree": 0, "too_close_to_tell": 2}, "mean_difference": 0.0333, "mean_absolute_difference_as_percent_of_the_mean_size": 2.9, "mean_absolute_difference_in_changes_between_members_as_percent_of_their_mean_size": 2.9}, "r²SCAN against HSE06": {"on_each_member's_sign": {"agree": 6, "disagree": 0}, "on_each_pair's_order": {"agree": 14, "disagree": 0, "too_close_to_tell": 1}, "mean_difference": 0.35, "mean_absolute_difference_as_percent_of_the_mean_size": 4.2, "mean_absolute_difference_in_changes_between_members_as_percent_of_their_mean_size": 4.2}, "PBEsol against HSE06": {"on_each_member's_sign": {"agree": 6, "disagree": 0}, "on_each_pair's_order": {"agree": 13, "disagree": 0, "too_close_to_tell": 2}, "mean_difference": -1.16, "mean_absolute_difference_as_percent_of_the_mean_size": 9.2, "mean_absolute_difference_in_changes_between_members_as_percent_of_their_mean_size": 7.6}}}]}